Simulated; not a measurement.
{"material": "amorphous Si₈₈Mg₁₂ oxynitride with 32% N", "family": "silicate, aluminate and oxynitride glasses", "design": {"Al": 0, "Mg": 12, "Sr": 0, "La": 0, "Y": 0, "Sc": 0, "Ta": 0, "Ti": 0, "nitrogen": 32}, "nominal_atomic_percent": {"Si": 33.58, "Mg": 4.58, "O": 42.05, "N": 19.79}, "method": "One small cell of this glass, which a learned potential quenched from the melt. r²SCAN in the DFT code relaxed the atoms without spin, in a cell whose volume the potential had set, and HSE06 was run on the result. A gap lies between a cell's highest filled and lowest empty levels at Γ, so tail and defect states count. The formation energy is from the elements' crystals and O₂ and N₂ molecules, with no correction. The quench is many orders of magnitude faster than any real melt's, and the glass has no hydrogen or pores, so a deposited film may be denser or lighter. This composition may crystallise, unmix or lose nitrogen when it is really melted.", "check_against_measurements": "None of these values has been checked against measurements.", "atoms_in_the_cell": {"Mg": 4, "N": 16, "O": 34, "Si": 27}, "shows_crystalline_order": false, "formation_energy_ev_per_atom": -2.218, "r2scan_gap_ev": 3.198, "hse06_gap_ev": 4.121, "relaxation": {"converged": true, "steps": 7, "energy_change_ev": -0.14, "largest_force_left_ev_per_angstrom": 0.04}, "structure_from_the_learned_potential": {"cubic_cell_side_angstrom": 10.12, "positions_angstrom": {"Mg": [[3.338, 0.273, 4.114], [4.37, 3.14, 3.672], [0.616, 1.143, 7.881], [3.371, 8.646, 7.357]], "N": [[7.403, 0.254, 8.63], [5.284, 4.554, 2.232], [1.418, 2.777, 8.842], [3.369, 6.405, 4.91], [1.562, 3.609, 1.621], [9.01, 0.605, 2.242], [2.629, 8.75, 3.084], [1.873, 5.029, 6.919], [4.821, 1.538, 5.064], [9.917, 2.642, 3.987], [7.017, 5.613, 7.733], [7.978, 3.365, 2.098], [8.201, 8.127, 3.527], [1.741, 7.584, 8.188], [6.412, 2.578, 7.14], [0.903, 6.936, 4.722]], "O": [[5.965, 2.783, 0.121], [9.027, 1.55, 6.749], [3.396, 1.959, 0.458], [2.029, 8.913, 0.446], [5.634, 4.701, 5.613], [7.402, 1.784, 4.127], [2.176, 10.11, 8.179], [4.6, 6.521, 7.229], [5.225, 0.134, 0.163], [7.41, 5.801, 1.289], [0.966, 2.635, 6.329], [6.977, 0.135, 6.013], [1.785, 5.273, 9.62], [1.863, 4.314, 4.244], [10.006, 9.68, 9.075], [5.405, 1.926, 2.258], [5.895, 9.584, 3.691], [5.566, 8.274, 8.547], [9.763, 5.769, 8.135], [8.654, 6.847, 5.915], [8.433, 3.935, 6.049], [8.255, 7.868, 8.346], [9.805, 5.343, 1.119], [8.928, 5.549, 3.577], [2.604, 1.998, 3.477], [0.135, 8.211, 2.044], [3.563, 2.858, 7.1], [5.696, 7.355, 2.35], [2.93, 9.036, 5.556], [5.964, 7.249, 4.977], [2.023, 6.491, 1.737], [5.314, 6.172, 9.987], [8.106, 8.774, 0.689], [4.825, 0.513, 7.692]], "Si": [[7.472, 1.177, 7.174], [1.264, 6.008, 8.22], [5.706, 6.588, 8.465], [2.038, 3.381, 7.366], [8.49, 6.515, 7.496], [1.902, 5.578, 5.266], [1.277, 5.25, 1.049], [5.792, 5.982, 1.463], [1.742, 8.127, 1.842], [9.263, 6.951, 4.396], [8.452, 9.162, 9.287], [9.561, 2.784, 5.68], [6.308, 3.337, 1.672], [6.878, 4.194, 6.655], [6.463, 8.036, 3.627], [1.387, 3.034, 3.331], [8.878, 9.091, 2.157], [4.823, 1.9, 6.73], [5.765, 9.862, 8.806], [4.952, 1.617, 0.691], [8.609, 1.98, 3.008], [4.896, 6.209, 5.62], [8.559, 4.996, 2.08], [2.436, 7.876, 4.506], [6.272, 0.736, 4.652], [2.049, 2.77, 0.221], [1.436, 8.966, 9.056]]}}, "structure_relaxed_by_dft": {"cubic_cell_side_angstrom": 10.12, "positions_angstrom": {"Mg": [[3.298, 0.275, 4.117], [4.329, 3.106, 3.621], [0.64, 1.134, 7.91], [3.326, 8.634, 7.354]], "N": [[7.405, 0.262, 8.633], [5.249, 4.544, 2.191], [1.475, 2.779, 8.841], [3.387, 6.406, 4.925], [1.543, 3.621, 1.618], [8.993, 0.596, 2.249], [2.643, 8.744, 3.08], [1.86, 5.027, 6.916], [4.82, 1.521, 5.056], [9.916, 2.641, 3.988], [7.026, 5.634, 7.746], [7.95, 3.367, 2.097], [8.21, 8.105, 3.52], [1.686, 7.586, 8.147], [6.425, 2.589, 7.114], [0.928, 6.948, 4.71]], "O": [[5.929, 2.754, 0.107], [9.025, 1.535, 6.744], [3.371, 1.92, 0.516], [2.037, 8.857, 0.425], [5.674, 4.721, 5.62], [7.417, 1.787, 4.158], [2.189, 10.097, 8.204], [4.592, 6.508, 7.256], [5.211, 0.111, 0.168], [7.394, 5.83, 1.303], [0.964, 2.618, 6.336], [6.952, 0.131, 6.021], [1.77, 5.295, 9.634], [1.888, 4.309, 4.257], [10.014, 9.698, 9.084], [5.414, 1.926, 2.259], [5.93, 9.584, 3.684], [5.573, 8.296, 8.524], [9.752, 5.745, 8.148], [8.684, 6.817, 5.907], [8.449, 3.942, 6.063], [8.294, 7.892, 8.311], [9.771, 5.349, 1.103], [8.954, 5.532, 3.572], [2.583, 1.997, 3.459], [0.145, 8.231, 2.034], [3.566, 2.869, 7.054], [5.664, 7.345, 2.391], [2.939, 9.032, 5.557], [5.96, 7.285, 5.011], [1.996, 6.475, 1.78], [5.315, 6.199, 9.992], [8.122, 8.754, 0.676], [4.833, 0.552, 7.705]], "Si": [[7.471, 1.167, 7.167], [1.249, 6.005, 8.221], [5.714, 6.61, 8.472], [2.041, 3.383, 7.354], [8.506, 6.518, 7.489], [1.91, 5.598, 5.259], [1.239, 5.269, 1.049], [5.783, 5.993, 1.479], [1.749, 8.122, 1.844], [9.282, 6.938, 4.382], [8.47, 9.168, 9.285], [9.556, 2.771, 5.676], [6.287, 3.329, 1.651], [6.896, 4.209, 6.665], [6.476, 8.031, 3.64], [1.384, 3.05, 3.338], [8.885, 9.083, 2.155], [4.834, 1.913, 6.711], [5.768, 9.881, 8.804], [4.94, 1.594, 0.705], [8.596, 1.975, 2.998], [4.911, 6.218, 5.64], [8.536, 5.007, 2.08], [2.464, 7.881, 4.497], [6.282, 0.732, 4.645], [2.089, 2.815, 0.23], [1.436, 8.951, 9.052]]}}, "run_times": ["a learned potential's quench at 7 K/ps in LAMMPS, 4 melts to a run, 4 runs (396 to 403 atoms): 4,049 to 4,308 s each on 4 vCPUs (AMD EPYC).", "a learned potential's quench of 6 small cells in LAMMPS (81 atoms): 258 s on 4 vCPUs (AMD EPYC).", "r²SCAN relaxation, 6 runs (79 to 81 atoms): 18 to 36 s each on 16 vCPUs (AMD EPYC, Intel Xeon).", "r²SCAN single point, 6 runs (79 to 81 atoms): 5 to 14 s each on 16 vCPUs (AMD EPYC, Intel Xeon).", "HSE06 single point, 6 runs (79 to 81 atoms): 13 to 30 s each on 16 vCPUs (AMD EPYC, Intel Xeon)."]}